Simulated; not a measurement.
{"series": "Diffusion of H along the Σ3 (112)[1-10] symmetric tilt boundary of metals", "what_changes": "the host", "about": "These values are gathered from the members' own records, and the series may have further members that aren't given here. A pair of members is compared in the methods that have both. The methods disagree on it if two put it in opposite orders, each by more than any stated margin, and it's otherwise too close to tell if one is within that margin. Signs are counted likewise. A percentage is null where the mean size is within the margin. Agreement between methods doesn't show that they're right.", "quantities": [{"quantity": "activation energy in the easiest direction, in eV", "methods_and_checks": [{"for": ["Al (fcc)", "Cu (fcc)", "Nb (bcc)", "Mo (bcc)", "Rh (fcc)", "Ta (bcc)", "W (bcc)", "Ir (fcc)"], "about": "r²SCAN forms and saddles in the DFT code, from a learned potential's search, with the other methods as single points on those structures, scaled to their own lattices. They're at 0 K, with one defect in a small periodic cell. Each activation energy counts from the lowest state in its own cell, so a boundary that binds the mover can have a higher one than the crystal and still carry more. H, B, C, N and O were made to travel only as interstitials. This sort missed its lab check, of activation energies in metals. Differences between guests in one metal were off by 0.41 eV, or 148% of their measured size. Differences between metals' self-diffusion were off by 0.50 eV, or 54% of their measured size. Most guests' measurements are of the triple product, which includes segregation, and were compared with the route's top over the guest in the perfect crystal. The median of three of our higher-energy boundaries stood for a polycrystal. Each was taken in its easiest direction, though a real polycrystal needs the harder ones too."}, {"for": ["Co (fcc)"], "about": "Each activation energy counts from the lowest state in its own cell, so a boundary that binds the mover can have a higher one than the crystal and still carry more. H, B, C, N and O were made to travel only as interstitials. This sort missed its lab check, of activation energies in metals. Differences between guests in one metal were off by 0.41 eV, or 148% of their measured size. Differences between metals' self-diffusion were off by 0.50 eV, or 54% of their measured size. Most guests' measurements are of the triple product, which includes segregation, and were compared with the route's top over the guest in the perfect crystal. The median of three of our higher-energy boundaries stood for a polycrystal. Each was taken in its easiest direction, though a real polycrystal needs the harder ones too."}], "members": [{"member": "Al (fcc)", "r²SCAN": 0.13, "PBEsol": 0.04, "RPBE": 0.09}, {"member": "Co (fcc)"}, {"member": "Cu (fcc)", "r²SCAN": 0.18, "PBEsol": 0.18, "RPBE": 0.16}, {"member": "Nb (bcc)", "r²SCAN": 0.16, "PBEsol": 0.18, "RPBE": 0.16}, {"member": "Mo (bcc)", "r²SCAN": 0.46, "PBEsol": 0.48, "RPBE": 0.42}, {"member": "Rh (fcc)", "r²SCAN": 0.09, "PBEsol": 0.03, "RPBE": 0.06}, {"member": "Ta (bcc)", "r²SCAN": 0.2, "PBEsol": 0.19, "RPBE": 0.19}, {"member": "W (bcc)", "r²SCAN": 0.53, "PBEsol": 0.55, "RPBE": 0.49}, {"member": "Ir (fcc)", "r²SCAN": 0.16, "PBEsol": 0.07, "RPBE": 0.1}]}, {"quantity": "segregation energy of the lowest state, in eV (negative where it's bound)", "methods_and_checks": [{"for": ["Al (fcc)", "Cu (fcc)", "Nb (bcc)", "Mo (bcc)", "Rh (fcc)", "Ta (bcc)", "W (bcc)", "Ir (fcc)"], "about": "r²SCAN forms and saddles in the DFT code, from a learned potential's search, with the other methods as single points on those structures, scaled to their own lattices. They're at 0 K, with one defect in a small periodic cell. Each activation energy counts from the lowest state in its own cell, so a boundary that binds the mover can have a higher one than the crystal and still carry more. H, B, C, N and O were made to travel only as interstitials. This sort missed its lab check, of activation energies in metals. Differences between guests in one metal were off by 0.41 eV, or 148% of their measured size. Differences between metals' self-diffusion were off by 0.50 eV, or 54% of their measured size. Most guests' measurements are of the triple product, which includes segregation, and were compared with the route's top over the guest in the perfect crystal. The median of three of our higher-energy boundaries stood for a polycrystal. Each was taken in its easiest direction, though a real polycrystal needs the harder ones too."}, {"for": ["Co (fcc)"], "about": "Each activation energy counts from the lowest state in its own cell, so a boundary that binds the mover can have a higher one than the crystal and still carry more. H, B, C, N and O were made to travel only as interstitials. This sort missed its lab check, of activation energies in metals. Differences between guests in one metal were off by 0.41 eV, or 148% of their measured size. Differences between metals' self-diffusion were off by 0.50 eV, or 54% of their measured size. Most guests' measurements are of the triple product, which includes segregation, and were compared with the route's top over the guest in the perfect crystal. The median of three of our higher-energy boundaries stood for a polycrystal. Each was taken in its easiest direction, though a real polycrystal needs the harder ones too."}], "members": [{"member": "Al (fcc)", "r²SCAN": -0.34, "PBEsol": -0.23, "RPBE": -0.25}, {"member": "Co (fcc)"}, {"member": "Cu (fcc)", "r²SCAN": -0.07, "PBEsol": -0.07, "RPBE": -0.05}, {"member": "Nb (bcc)", "r²SCAN": 0.03, "PBEsol": 0.0, "RPBE": 0.02}, {"member": "Mo (bcc)", "r²SCAN": -0.56, "PBEsol": -0.59, "RPBE": -0.52}, {"member": "Rh (fcc)", "r²SCAN": -0.28, "PBEsol": -0.25, "RPBE": -0.22}, {"member": "Ta (bcc)", "r²SCAN": 0.02, "PBEsol": 0.02, "RPBE": 0.02}, {"member": "W (bcc)", "r²SCAN": -0.65, "PBEsol": -0.67, "RPBE": -0.61}, {"member": "Ir (fcc)", "r²SCAN": -0.7, "PBEsol": -0.63, "RPBE": -0.61}]}, {"quantity": "activation energy in the easiest direction less the perfect crystal's, in eV", "methods_and_checks": [{"for": ["Al (fcc)", "Cu (fcc)", "Nb (bcc)", "Mo (bcc)", "Rh (fcc)", "Ta (bcc)", "W (bcc)", "Ir (fcc)"], "about": "r²SCAN forms and saddles in the DFT code, from a learned potential's search, with the other methods as single points on those structures, scaled to their own lattices. They're at 0 K, with one defect in a small periodic cell. Each activation energy counts from the lowest state in its own cell, so a boundary that binds the mover can have a higher one than the crystal and still carry more. H, B, C, N and O were made to travel only as interstitials. This sort missed its lab check, of activation energies in metals. Differences between guests in one metal were off by 0.41 eV, or 148% of their measured size. Differences between metals' self-diffusion were off by 0.50 eV, or 54% of their measured size. Most guests' measurements are of the triple product, which includes segregation, and were compared with the route's top over the guest in the perfect crystal. The median of three of our higher-energy boundaries stood for a polycrystal. Each was taken in its easiest direction, though a real polycrystal needs the harder ones too."}, {"for": ["Co (fcc)"], "about": "Each activation energy counts from the lowest state in its own cell, so a boundary that binds the mover can have a higher one than the crystal and still carry more. H, B, C, N and O were made to travel only as interstitials. This sort missed its lab check, of activation energies in metals. Differences between guests in one metal were off by 0.41 eV, or 148% of their measured size. Differences between metals' self-diffusion were off by 0.50 eV, or 54% of their measured size. Most guests' measurements are of the triple product, which includes segregation, and were compared with the route's top over the guest in the perfect crystal. The median of three of our higher-energy boundaries stood for a polycrystal. Each was taken in its easiest direction, though a real polycrystal needs the harder ones too."}], "members": [{"member": "Al (fcc)", "r²SCAN": -0.09, "PBEsol": -0.13, "RPBE": -0.09}, {"member": "Co (fcc)"}, {"member": "Cu (fcc)", "r²SCAN": -0.18, "PBEsol": -0.22, "RPBE": -0.16}, {"member": "Nb (bcc)", "r²SCAN": 0.01, "PBEsol": 0.04, "RPBE": 0.01}, {"member": "Mo (bcc)", "r²SCAN": 0.29, "PBEsol": 0.32, "RPBE": 0.27}, {"member": "Rh (fcc)", "r²SCAN": -0.28, "PBEsol": -0.46, "RPBE": -0.31}, {"member": "Ta (bcc)", "r²SCAN": 0.01, "PBEsol": 0.01, "RPBE": 0.01}, {"member": "W (bcc)", "r²SCAN": 0.32, "PBEsol": 0.35, "RPBE": 0.29}, {"member": "Ir (fcc)", "r²SCAN": -0.14, "PBEsol": -0.36, "RPBE": -0.21}]}, {"quantity": "activation energy of that mover's dilute flux in the easiest direction less the perfect crystal's, in eV (with the segregation energy counted)", "methods_and_checks": [{"for": ["Al (fcc)", "Cu (fcc)", "Nb (bcc)", "Mo (bcc)", "Rh (fcc)", "Ta (bcc)", "W (bcc)", "Ir (fcc)"], "about": "r²SCAN forms and saddles in the DFT code, from a learned potential's search, with the other methods as single points on those structures, scaled to their own lattices. They're at 0 K, with one defect in a small periodic cell. Each activation energy counts from the lowest state in its own cell, so a boundary that binds the mover can have a higher one than the crystal and still carry more. H, B, C, N and O were made to travel only as interstitials. This sort missed its lab check, of activation energies in metals. Differences between guests in one metal were off by 0.41 eV, or 148% of their measured size. Differences between metals' self-diffusion were off by 0.50 eV, or 54% of their measured size. Most guests' measurements are of the triple product, which includes segregation, and were compared with the route's top over the guest in the perfect crystal. The median of three of our higher-energy boundaries stood for a polycrystal. Each was taken in its easiest direction, though a real polycrystal needs the harder ones too."}, {"for": ["Co (fcc)"], "about": "Each activation energy counts from the lowest state in its own cell, so a boundary that binds the mover can have a higher one than the crystal and still carry more. H, B, C, N and O were made to travel only as interstitials. This sort missed its lab check, of activation energies in metals. Differences between guests in one metal were off by 0.41 eV, or 148% of their measured size. Differences between metals' self-diffusion were off by 0.50 eV, or 54% of their measured size. Most guests' measurements are of the triple product, which includes segregation, and were compared with the route's top over the guest in the perfect crystal. The median of three of our higher-energy boundaries stood for a polycrystal. Each was taken in its easiest direction, though a real polycrystal needs the harder ones too."}], "members": [{"member": "Al (fcc)", "r²SCAN": -0.43, "PBEsol": -0.36, "RPBE": -0.34}, {"member": "Co (fcc)"}, {"member": "Cu (fcc)", "r²SCAN": -0.25, "PBEsol": -0.29, "RPBE": -0.21}, {"member": "Nb (bcc)", "r²SCAN": 0.04, "PBEsol": 0.04, "RPBE": 0.04}, {"member": "Mo (bcc)", "r²SCAN": -0.27, "PBEsol": -0.26, "RPBE": -0.26}, {"member": "Rh (fcc)", "r²SCAN": -0.57, "PBEsol": -0.71, "RPBE": -0.53}, {"member": "Ta (bcc)", "r²SCAN": 0.03, "PBEsol": 0.02, "RPBE": 0.02}, {"member": "W (bcc)", "r²SCAN": -0.33, "PBEsol": -0.33, "RPBE": -0.31}, {"member": "Ir (fcc)", "r²SCAN": -0.85, "PBEsol": -0.99, "RPBE": -0.82}]}]}